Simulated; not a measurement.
{"film": "amorphous In–Ga–Zn oxide (In:Ga:Zn = 2:1:3)", "defect": "one H in an oxygen vacancy", "series": "Single H atoms in oxygen vacancies in amorphous In–Ga–Zn oxide (In:Ga:Zn = 2:1:3), from site to site", "method": "Plane-wave PAW DFT in our DFT code, at the one k-point (¼, ¼, ¼) and at the film's own fixed lattice. r²SCAN found the structures, with the middle of a smooth cutoff at 330 eV in the searches and then at 540 eV. HSE06, DD-PBE0 and HISS are single points at those structures, at 510 eV. DD-PBE0 has 1/ε∞ = 0.26 of exact exchange, by the film's calculated ε∞, and HISS is a double range-separated hybrid. An even number of electrons was relaxed without spin, and then tested for a lower magnetic state in r²SCAN, but in the hybrids only at saddles with a narrow gap. \"HSE06, relaxed\" is no single point, but has each structure converged again in HSE06. At each charge DFT relaxed starting structures about the site, and for a full shell that stayed there a learned potential proposed more. The lowest form at the site was taken, which needn't be the lowest in the cell. Where hops were searched, it then settled, step by step, into any lower minimum that it reaches with its electrons kept, either over less than 0.2 eV or, if that minimum is no hop away, by a way no higher than its lowest hop. Values are for the settled form unless they say otherwise. Only forms with the H on metal were searched, and a hydroxyl beside trapped electrons may lie lower. Further electrons count as the defect's if a metal within 4.2 Å of the H has a good share of them, so their trap may be a new bond beside it. Some starts at −1 moved metals or an O by 1 to 3 Å to make room for one, and how fast such a form arises is unknown. The learned potential followed up only the first round of those starts, and only where that gave a new or lower form. A hop moves an O or H by over 1.5 Å to another site, or changes what an H is bonded to. It keeps any trapped electrons at every minimum and saddle on its way, and in r²SCAN has a barrier back of at least 0.15 eV. Its barrier is r²SCAN's highest saddle over the start, with no zero-point energy or correction for images. Where it has several, those within 0.1 eV of that one were tested too, and some lower ones, as where its prefactor is large. Its rate adds the waiting time over any of them that lengthens the wait by a quarter or more in some method. An untested one may still be the slowest. A rate is along that one way, and counts no time in any minimum but the start. A hop's end may fall further. A single hop may be undone, so these aren't the activation energies of diffusion. Climbing-image nudged elastic bands (NEBs) ran towards the likeliest neighbouring minima. A saddle was sought at each hump, and any that converged was relaxed down both sides, until saddles, or NEBs with no hump, joined the two ends, or a few rounds had run. The lowest hops found are given, with each sort of end in turn. Rates are from harmonic transition-state theory with quantum modes and no thermal expansion, times Skodje and Truhlar's tunnelling factor for a parabolic barrier. A prefactor is one saddle's rate divided by exp(−barrier/kT), so it includes the zero-point energy, which the barrier leaves out. Every method's rate has r²SCAN's prefactor, in which any other mode within 15 cm⁻¹ of zero counts as 15. The modes are the whole cell's, at the lower cutoff. Structures and charges are r²SCAN's. In, Ga and Zn count as bonded to O within 2.65, 2.35 and 2.5 Å, and to H within 2.45, 2.2 and 2.25. A bond to O is broken or made if it passes that by 0.15 Å on both sides. Coordinates are in Å from the O, the vacant site, the H or the middle of two H.", "film's_making": "The film is modelled by 7 cubic, periodic and stoichiometric cells of 162 atoms, with no surface and no hydrogen of their own. A learned potential cooled each from a melt, at 10 K/ps from 1,900 to 700 K, at no pressure. 3 more of this film's cells were dropped for beginning to crystallise. r²SCAN relaxed the cells to zero pressure, though a cube keeps a shear stress of about 1 GPa, and aged them: it put a vacancy (neutral, and +2) or a proton at each O, or a hydride beside each metal atom, relaxed, undid that and relaxed again, and kept any form that was over 0.04 eV lower with no O–O or metal–metal bond. A wider search can still find lower ones. A sputtered or ALD film isn't made so, and its structure may differ.", "known_errors": "At 34 sites r²SCAN's search was repeated with twice the effort and another seed. Of their 50 lowest barriers, 37 stayed within 0.05 eV. The rest moved by a median of 24%, and three several-fold, mostly as the defect began in another form. At the full cutoff and with opposite finite differences, 12 hops' r²SCAN prefactors moved by 0.08 of a decade (root mean square; 20%), but the harmonic approximation itself wasn't tested. Converged again in cells eight times as large, in r²SCAN at the lower cutoff, 61 barriers moved by 0.10 eV (root mean square; 12% of their mean), and most where the defect rearranges the film widely. Nine more had saddles whose filled level lay over r²SCAN's conduction edge or within 0.3 eV of it, and at least four of those ionised. Even with their electrons kept at the defect, the nine fell by 25% on average (17% in HSE06 at those structures), and two by over 75%. At the same structures, 31 r²SCAN barriers differed in VASP by 0.05 eV (root mean square; 6%). Against the RPA at the same structures, 36 barriers of defects with H were on average 12% lower in r²SCAN, and 7 to 8% in HSE06 and DD-PBE0, while HISS's scattered by 12%. For 24 of bare vacancies, the root mean square difference was 5% in HSE06 and DD-PBE0, 10% in r²SCAN and 14% in HISS.", "lab_check": "We found no measured barrier or rate that is known to be this defect's, so these values are unchecked. Models of films' anneals and transistors' drift that were built on like calculations have missed their tests against measurements.", "cell": {"atoms": "In24 Ga12 Zn36 O90", "side_Å": 12.56, "film's_density_g/cm³": 6.06}, "site": "cell 1, site 112 (In2GaZn), an O that was chosen at random, apart from its cell's others", "charges": [{"charge": "+1", "start": {"vacant_O_site_in_the_perfect_film": {"its_metals_(and_how_many_O_each_has)": "Zn at 1.93 Å (3 O), Ga at 2.03 Å (5 O), In at 2.14 Å (5 O), In at 2.27 Å (6 O)", "Bader_charge_e": -1.29, "electron's_potential_energy_over_the_mean_at_O_eV": -0.45}, "hydrogen_is": "H on metal", "hydrogen": [{"nearest_O_Å": 2.511, "its_metals": "In at 1.84 Å (4 O), In at 2.34 Å (5 O)", "Bader_charge_e": -0.46}]}, "search": "36 relaxations at neighbouring places, 28 NEBs and 32 saddles", "hops": [{"hop": "from H on metal to a hydroxyl", "saddles_on_the_way": 2, "H_moves_Å": [4.14], "film's_change": {"furthest_move": "O by 1.22 Å", "move_over_0.5_Å": "4 O, 1 Zn and 1 Ga", "bonds_broken": "1 In–O, 1 Ga–O and 2 Zn–O", "bonds_made": "1 In–O and 2 Zn–O"}, "saddle": {"its_unstable_mode_moves_most": "H", "hydrogen": [{"nearest_O_Å": 1.516, "its_metals": "In at 1.79 Å (5 O)", "Bader_charge_e": -0.02}], "atoms_within_3.5_Å_of_the_moving_H_xyz": "H 0.00 0.00 0.00; O -0.46 0.65 1.29; In 0.66 -0.32 -1.63; Ga 0.51 -0.71 2.13; O 1.58 1.94 -1.34; Zn 0.48 2.25 1.90; Zn -2.17 0.00 2.08; O -1.61 -1.36 -2.25; O 1.04 -2.43 1.73; O 1.94 0.19 2.71; Zn -3.13 -0.96 -0.98; O -0.18 0.77 -3.35; O 0.71 -2.79 -1.90", "imaginary_wavenumber_cm⁻¹": 601}, "end": {"hydrogen_is": "a hydroxyl", "hydrogen": [{"nearest_O_Å": 0.963, "next_O_Å": 2.54, "between_those_O_Å": 2.95, "nearest_O's_metals": "Zn at 1.98 Å (4 O), Zn at 1.99 Å (5 O)", "Bader_charge_e": 0.55}], "trapped_electrons": {"of_the_highest_filled_level": "In with 4 O has 19% (and gains 0.71 e), Ga with 3 O has 14% (and gains 0.45 e)", "closest_of_those_metals": "In–Ga at 2.74 Å, against 3.25 in the perfect film"}}, "end_over_the_start_eV": {"r²SCAN": -0.38, "HSE06": -0.49, "DD-PBE0": -0.49, "HISS": -0.52, "HSE06, relaxed": -0.49}, "barrier_eV": {"r²SCAN": 0.65, "HSE06": 0.67, "DD-PBE0": 0.67, "HISS": 0.71, "HSE06, relaxed": 0.67}, "barrier's_range_across_methods": {"eV": 0.06, "percent_of_their_mean": 9}, "zero-point_change_eV": -0.01, "rates": {"100 °C": {"prefactor_THz": 9.7, "log10_of_the_rate_per_second": {"r²SCAN": 4.3, "HSE06": 4.0, "DD-PBE0": 3.9, "HISS": 3.4, "HSE06, relaxed": 3.9}, "range_in_decades": 0.8, "H's_rate_over_D's": 1.7}, "250 °C": {"prefactor_THz": 8.2, "log10_of_the_rate_per_second": {"r²SCAN": 6.7, "HSE06": 6.5, "DD-PBE0": 6.4, "HISS": 6.1, "HSE06, relaxed": 6.5}, "range_in_decades": 0.6, "H's_rate_over_D's": 1.5}, "400 °C": {"prefactor_THz": 7.6, "log10_of_the_rate_per_second": {"r²SCAN": 8.1, "HSE06": 7.9, "DD-PBE0": 7.8, "HISS": 7.6, "HSE06, relaxed": 7.9}, "range_in_decades": 0.5, "H's_rate_over_D's": 1.4}}}, {"hop": "from H on metal to a hydroxyl", "saddles_on_the_way": 2, "H_moves_Å": [3.61], "film's_change": {"furthest_move": "O by 1.01 Å", "move_over_0.5_Å": "2 O and 1 In", "bonds_broken": "1 In–O", "bonds_made": "1 In–O and 1 Zn–O"}, "saddle": {"its_unstable_mode_moves_most": "H", "hydrogen": [{"nearest_O_Å": 1.525, "its_metals": "In at 1.76 Å (3 O)", "Bader_charge_e": 0.01}], "atoms_within_3.5_Å_of_the_moving_H_xyz": "H 0.00 0.00 0.00; O -1.08 -0.55 -0.92; In 1.46 0.98 -0.07; Ga -0.49 -2.26 -0.54; O 1.34 -2.11 -0.71; Zn -2.58 -0.06 0.35; O 0.51 1.79 -2.00; O 0.28 1.58 2.47; Zn -1.29 2.45 -1.31; O -0.87 -2.83 1.19; O -2.71 1.80 -0.19; Zn -1.81 -0.29 -2.76; O 2.89 0.38 -1.60", "imaginary_wavenumber_cm⁻¹": 881}, "end": {"hydrogen_is": "a hydroxyl", "hydrogen": [{"nearest_O_Å": 0.98, "next_O_Å": 1.77, "between_those_O_Å": 2.71, "nearest_O's_metals": "Ga at 1.88 Å (4 O), Zn at 2.09 Å (5 O), Zn at 2.44 Å (4 O)", "Bader_charge_e": 0.6}], "trapped_electrons": {"of_the_highest_filled_level": "In with 3 O has 30% (and gains 0.96 e)"}}, "end_over_the_start_eV": {"r²SCAN": -0.3, "HSE06": -0.4, "DD-PBE0": -0.39, "HISS": -0.3, "HSE06, relaxed": -0.39}, "barrier_eV": {"r²SCAN": 1.09, "HSE06": 1.12, "DD-PBE0": 1.13, "HISS": 1.2, "HSE06, relaxed": 1.13}, "barrier's_range_across_methods": {"eV": 0.11, "percent_of_their_mean": 10}, "zero-point_change_eV": 0.0, "rates": {"100 °C": {"prefactor_THz": 14.0, "log10_of_the_rate_per_second": {"r²SCAN": -1.6, "HSE06": -2.0, "DD-PBE0": -2.2, "HISS": -3.1, "HSE06, relaxed": -2.1}, "range_in_decades": 1.5, "H's_rate_over_D's": 1.8}, "250 °C": {"prefactor_THz": 11.0, "log10_of_the_rate_per_second": {"r²SCAN": 2.5, "HSE06": 2.2, "DD-PBE0": 2.1, "HISS": 1.5, "HSE06, relaxed": 2.2}, "range_in_decades": 1.0, "H's_rate_over_D's": 1.6}, "400 °C": {"prefactor_THz": 11.0, "log10_of_the_rate_per_second": {"r²SCAN": 4.9, "HSE06": 4.6, "DD-PBE0": 4.5, "HISS": 4.0, "HSE06, relaxed": 4.6}, "range_in_decades": 0.8, "H's_rate_over_D's": 1.5}}}, {"hop": "H moves among the metals", "saddles_on_the_way": 2, "H_moves_Å": [2.75], "film's_change": {"furthest_move": "O by 1.35 Å", "move_over_0.5_Å": "1 O", "bonds_broken": "1 Zn–O", "bonds_made": "1 In–O and 2 Zn–O"}, "saddle": {"its_unstable_mode_moves_most": "H", "hydrogen": [{"nearest_O_Å": 2.437, "its_metals": "Ga at 1.64 Å (4 O)", "Bader_charge_e": -0.44}], "atoms_within_3.5_Å_of_the_moving_H_xyz": "H 0.00 0.00 0.00; Ga 0.67 1.10 1.01; O -1.44 -1.78 -0.83; O 2.32 0.15 0.76; O -0.22 2.58 0.01; In 2.16 -1.19 -0.92; O -0.71 0.97 2.39; Ga -0.89 -0.98 -2.42; Zn -1.13 -0.88 2.36; O -1.22 0.83 -2.47; O 0.95 -0.89 -2.63; In 0.44 2.07 -2.12; O 0.94 -2.85 0.04; Zn -1.92 2.03 1.12; O -3.23 0.96 0.24", "imaginary_wavenumber_cm⁻¹": 153}, "end": {"hydrogen_is": "H on metal", "hydrogen": [{"nearest_O_Å": 2.425, "its_metals": "Zn at 1.69 Å (3 O), Ga at 1.74 Å (4 O)", "Bader_charge_e": -0.43}]}, "end_over_the_start_eV": {"r²SCAN": 1.01, "HSE06": 1.12, "DD-PBE0": 1.13, "HISS": 1.29, "HSE06, relaxed": 1.12}, "barrier_eV": {"r²SCAN": 1.3, "HSE06": 1.44, "DD-PBE0": 1.46, "HISS": 1.64, "HSE06, relaxed": 1.44}, "barrier's_range_across_methods": {"eV": 0.33, "percent_of_their_mean": 23}, "zero-point_change_eV": -0.05, "rates": {"100 °C": {"prefactor_THz": 94.0, "log10_of_the_rate_per_second": {"r²SCAN": -3.6, "HSE06": -5.5, "DD-PBE0": -5.7, "HISS": -8.1, "HSE06, relaxed": -5.5}, "range_in_decades": 4.5, "H's_rate_over_D's": 1.0}, "250 °C": {"prefactor_THz": 90.0, "log10_of_the_rate_per_second": {"r²SCAN": 1.4, "HSE06": 0.1, "DD-PBE0": -0.1, "HISS": -1.8, "HSE06, relaxed": 0.1}, "range_in_decades": 3.2, "H's_rate_over_D's": 1.0}, "400 °C": {"prefactor_THz": 90.0, "log10_of_the_rate_per_second": {"r²SCAN": 4.2, "HSE06": 3.1, "DD-PBE0": 3.0, "HISS": 1.7, "HSE06, relaxed": 3.2}, "range_in_decades": 2.5, "H's_rate_over_D's": 1.1}}}]}], "note_on_the_runs": "A run of rough relaxations has up to four, with the time of all and the steps of the longest.", "run_times": ["rough r²SCAN relaxations of a search, in our DFT code, 9 runs (162 atoms): 240 to 368 s each on 8 vCPUs (AMD EPYC).", "rough r²SCAN bands, with their saddles and descents, in our DFT code, 28 runs (162 atoms): 71 to 1,383 s each on 8 vCPUs (AMD EPYC, Intel Xeon).", "r²SCAN saddle search and single point, in our DFT code, 3 runs (162 atoms): 362 to 837 s each on 8 vCPUs (Intel Xeon).", "single points in HSE06, DD-PBE0, HISS, with the search for lower states, in our DFT code, 6 runs (162 atoms): 41 to 47 s each on one H100.", "HSE06 saddle search and single point, in our DFT code, 3 runs (162 atoms): 30 to 34 s each on one H100.", "r²SCAN relaxation and single point, in our DFT code, 3 runs (162 atoms): 154 to 686 s each on 8 vCPUs (AMD EPYC, Intel Xeon).", "HSE06 relaxation and single point, in our DFT code, 3 runs (162 atoms): 23 to 25 s each on one H100.", "the whole cell's rough r²SCAN force constants, by finite differences, in our DFT code, 4 runs (162 atoms): 170 to 194 s each on one H100."]}